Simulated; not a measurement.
{"formula": "Ba6Cu2Zn", "space_group": "Immm", "property": "Bader charges", "method": {"name": "r²SCAN, with Bader's analysis of the density", "program": "our DFT code", "known_error": "In our tests on over 100 crystals, our DFT code's and VASP's mean charges of an element differed by 0.01 e in the median, and by about 0.3 e at most, in perchlorates, where our DFT code's match a calculation with all the electrons."}, "notes": ["Sites are numbered by element in the order of the structure's list, and are given only where an element's atoms differ by 0.05 e or more.", "A Bader charge is not an oxidation state: in a salt it's usually smaller, and in an alloy it also counts how the atoms share the space.", "Our own script averages the atoms' charges, and gives any maximum of the density on a bond between two like atoms of a non-metal or metalloid to those atoms.", "The remaining notes are on the crystal's structure and ground state.", "r²SCAN can give a metal moments that are too large, or that the real one lacks, and can choose the wrong order."], "caution": "Some of these results are doubtful; see the notes after them.", "values": {"mean_charges_e": null}, "structure": {"cell": {"a": 11.71, "b": 10.848, "c": 11.711}, "sites": [["Ba", "8l", 0, 0.18, 0.1647], ["Ba", "8m", 0.3242, 0, 0.2452], ["Ba", "8n", 0.3317, 0.2738, 0], ["Cu", "4e", 0.1725, 0, 0], ["Cu", "4i", 0, 0, 0.3969], ["Zn", "2b", 0, 0.5, 0.5], ["Zn", "2d", 0.5, 0, 0.5]], "relaxed_in": "r²SCAN", "starting_structure": "a guess, made by putting other elements into a known structure and scaling its cell"}, "ground_state": {"method": "r²SCAN", "program": "our DFT code", "energy_above_hull_meV_per_atom": 63, "magnetic_order": "ferrimagnetic"}, "notes_on_the_results": {"notes": ["A run for this analysis departs from the ground state's: a moment differs by 0.56 μB. So one of the two isn't converged, or they are in different states. For that reason its figures, which follow, don't count as the crystal's values.", "Bader charges, in e, as each element's mean: Ba +0.71, Cu −1.27 and Zn −1.72.", "Where an element's atoms differ, their charges by site are: Ba1 +0.81, Ba2 +0.52, Ba3 +0.80, Cu1 −1.32 and Cu2 −1.21.", "The atoms' regions have mean volumes, in Å³, of: Ba 41.0, Cu 36.3 and Zn 53.2."]}, "run_times": {"this_property": ["Our DFT code, r²SCAN single point with Bader charges (18 atoms, 5×5×5 k-mesh, spin-polarised): 2.7 min on 16 vCPUs (AMD EPYC)."]}}